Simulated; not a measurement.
{"material": "amorphous Si₇₉Sc₁₃Al₈ oxynitride with 26% N", "family": "silicate, aluminate and oxynitride glasses", "design": {"Al": 8, "Mg": 0, "Sr": 0, "La": 0, "Y": 0, "Sc": 13, "Ta": 0, "Ti": 0, "nitrogen": 26}, "nominal_atomic_percent": {"Si": 29.51, "Sc": 4.86, "Al": 2.99, "O": 46.36, "N": 16.29}, "method": "One small cell of this glass, which a learned potential quenched from the melt. r²SCAN in the DFT code relaxed the atoms without spin, in a cell whose volume the potential had set, and HSE06 was run on the result. A gap lies between a cell's highest filled and lowest empty levels at Γ, so tail and defect states count. The formation energy is from the elements' crystals and O₂ and N₂ molecules, with no correction. The quench is many orders of magnitude faster than any real melt's, and the glass has no hydrogen or pores, so a deposited film may be denser or lighter. This composition may crystallise, unmix or lose nitrogen when it is really melted.", "check_against_measurements": "None of these values has been checked against measurements.", "atoms_in_the_cell": {"Al": 2, "N": 14, "O": 38, "Sc": 4, "Si": 25}, "shows_crystalline_order": false, "formation_energy_ev_per_atom": -2.429, "r2scan_gap_ev": 2.96, "hse06_gap_ev": 4.143, "relaxation": {"converged": true, "steps": 9, "energy_change_ev": -0.105, "largest_force_left_ev_per_angstrom": 0.035}, "structure_from_the_learned_potential": {"cubic_cell_side_angstrom": 10.285, "positions_angstrom": {"Al": [[4.389, 1.465, 8.097], [2.755, 6.902, 2.647]], "N": [[1.118, 2.331, 3.425], [8.002, 7.467, 7.507], [5.203, 3.95, 4.713], [7.778, 3.694, 5.855], [1.442, 0.725, 6.007], [2.837, 7.281, 8.347], [0.434, 7.167, 6.631], [2.079, 1.499, 0.659], [6.372, 5.098, 8.008], [7.355, 2.962, 8.913], [5.517, 2.399, 7.004], [6.181, 9.275, 3.33], [9.417, 4.859, 7.712], [2.778, 6.553, 0.767]], "O": [[0.429, 1.626, 8.555], [8.498, 0.319, 4.008], [9.865, 2.243, 1.078], [1.804, 4.481, 1.775], [0.169, 7.057, 9.048], [3.905, 0.076, 7.214], [6.031, 1.358, 4.566], [3.387, 2.08, 5.33], [3.853, 5.586, 3.197], [5.296, 7.524, 7.101], [8.679, 8.788, 2.183], [3.734, 8.248, 2.756], [7.745, 4.819, 0.426], [4.682, 0.484, 9.75], [1.004, 3.826, 9.663], [9.154, 10.158, 7.294], [2.807, 8.415, 6.045], [7.449, 4.722, 3.216], [1.14, 9.425, 8.169], [7.062, 6.916, 1.864], [7.063, 9.516, 5.895], [2.311, 4.119, 4.731], [3.804, 10.098, 4.535], [9.622, 5.586, 1.902], [1.41, 6.618, 3.789], [3.641, 5.967, 5.914], [3.05, 2.416, 8.644], [6.728, 6.101, 5.451], [4.939, 8.065, 9.789], [2.732, 9.179, 0.172], [6.677, 9.401, 0.737], [6.758, 9.701, 8.458], [9.946, 8.393, 4.38], [4.169, 0.381, 1.999], [9.763, 5.474, 4.933], [5.211, 4.24, 0.156], [0.459, 10.266, 2.461], [0.288, 3.122, 5.79]], "Sc": [[9.275, 3.082, 9.608], [0.682, 4.381, 3.388], [3.722, 4.686, 1.308], [0.867, 5.607, 0.38]], "Si": [[0.776, 1.55, 1.972], [7.981, 5.557, 1.9], [1.271, 7.833, 7.961], [2.975, 10.086, 5.938], [4.469, 9.567, 3.19], [3.332, 0.331, 0.622], [6.584, 6.512, 7.051], [5.79, 9.449, 9.701], [3.339, 7.733, 9.949], [0.291, 6.997, 4.943], [6.812, 3.451, 7.35], [0.435, 0.384, 7.384], [7.807, 9.213, 7.293], [1.677, 2.333, 5.055], [6.576, 4.356, 9.589], [9.427, 4.23, 6.15], [9.546, 9.562, 3.289], [1.693, 2.339, 9.462], [9.474, 6.525, 7.717], [3.752, 4.891, 4.702], [3.712, 7.298, 6.848], [7.097, 8.554, 2.052], [6.807, 4.625, 4.735], [5.01, 2.363, 5.38], [6.954, 0.016, 4.491]]}}, "structure_relaxed_by_dft": {"cubic_cell_side_angstrom": 10.285, "positions_angstrom": {"Al": [[4.394, 1.465, 8.09], [2.763, 6.943, 2.673]], "N": [[1.119, 2.319, 3.429], [8.008, 7.475, 7.497], [5.199, 3.957, 4.718], [7.789, 3.693, 5.855], [1.43, 0.7, 5.997], [2.835, 7.278, 8.342], [0.429, 7.176, 6.623], [2.04, 1.465, 0.651], [6.399, 5.101, 8.002], [7.346, 2.962, 8.932], [5.509, 2.426, 7.016], [6.18, 9.303, 3.334], [9.427, 4.864, 7.706], [2.777, 6.553, 0.769]], "O": [[0.419, 1.609, 8.544], [8.499, 0.319, 4.037], [9.829, 2.186, 1.113], [1.81, 4.455, 1.746], [0.168, 7.052, 9.041], [3.921, 0.086, 7.183], [6.001, 1.362, 4.57], [3.373, 2.085, 5.359], [3.863, 5.615, 3.198], [5.301, 7.532, 7.103], [8.67, 8.804, 2.185], [3.783, 8.257, 2.702], [7.783, 4.843, 0.408], [4.672, 0.469, 9.734], [0.961, 3.788, 9.666], [9.155, 10.153, 7.295], [2.82, 8.417, 6.035], [7.456, 4.74, 3.213], [1.166, 9.418, 8.156], [7.062, 6.924, 1.861], [7.037, 9.555, 5.918], [2.318, 4.138, 4.717], [3.75, 10.106, 4.498], [9.634, 5.598, 1.903], [1.428, 6.643, 3.794], [3.654, 5.978, 5.909], [3.035, 2.391, 8.643], [6.721, 6.099, 5.449], [4.949, 8.049, 9.771], [2.739, 9.164, 0.169], [6.658, 9.39, 0.745], [6.767, 9.718, 8.468], [9.914, 8.367, 4.38], [4.147, 0.393, 1.985], [9.785, 5.465, 4.93], [5.232, 4.314, 0.167], [0.464, 10.245, 2.511], [0.31, 3.117, 5.814]], "Sc": [[9.239, 2.993, 9.634], [0.72, 4.363, 3.374], [3.739, 4.739, 1.334], [0.856, 5.565, 0.391]], "Si": [[0.767, 1.516, 1.986], [7.991, 5.571, 1.895], [1.263, 7.823, 7.953], [2.972, 10.083, 5.926], [4.472, 9.59, 3.173], [3.325, 0.325, 0.602], [6.589, 6.513, 7.049], [5.787, 9.438, 9.7], [3.352, 7.725, 9.938], [0.297, 6.988, 4.934], [6.821, 3.458, 7.355], [0.437, 0.366, 7.385], [7.804, 9.219, 7.293], [1.666, 2.305, 5.067], [6.594, 4.382, 9.591], [9.447, 4.238, 6.15], [9.531, 9.553, 3.317], [1.682, 2.324, 9.463], [9.48, 6.522, 7.711], [3.752, 4.909, 4.697], [3.721, 7.304, 6.84], [7.09, 8.558, 2.062], [6.818, 4.623, 4.733], [4.994, 2.376, 5.397], [6.949, 0.037, 4.499]]}}, "run_times": ["a learned potential's quench at 7 K/ps in LAMMPS, 4 melts to a run, 4 runs (399 to 404 atoms): 3,518 to 4,807 s each on 4 vCPUs (AMD EPYC).", "a learned potential's quench of 6 small cells in LAMMPS (80 atoms): 200 s on 4 vCPUs (AMD EPYC).", "r²SCAN relaxation, 6 runs (78 to 83 atoms): 14 to 68 s each on 16 vCPUs (AMD EPYC, Intel Xeon).", "r²SCAN single point, 6 runs (78 to 83 atoms): 6 to 7 s each on 16 vCPUs (AMD EPYC, Intel Xeon).", "HSE06 single point, 6 runs (78 to 83 atoms): 12 to 26 s each on 16 vCPUs (AMD EPYC, Intel Xeon)."]}